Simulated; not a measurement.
{"formula": "Zn2AuGaTe4", "space_group": "I-42m", "property": "infrared spectrum", "method": {"name": "r²SCAN+rVV10, from the harmonic vibrations at Γ and the Born charges, with the response to a field in r²SCAN", "program": "dft", "known_error": "In our tests of r²SCAN on 200 measured infrared and Raman lines of 41 crystals, half of the frequencies were within 1.6% and nine in ten within 7%, soft ones worst, but no intensity was compared with a measurement."}, "notes": ["By symmetry, the optical modes are 2A1 + 2B1, seen in Raman spectra alone; 4B2 + 6E, seen in both Raman and infrared spectra; and A2, seen in neither.", "Only a few kinds of bond are examined in naming a mode's motion, so it may also stretch others.", "The lines are at their harmonic, transverse frequencies. Stability away from Γ wasn't calculated. Intensities are areas, averaged over directions and for a mole of the formula as it's written. A relative one has the largest as 100, and is null where symmetry forbids the line. Brackets give the direction of the field that is absorbed. Only the main shares of the kinetic energy are given.", "The values leave out spin–orbit coupling.", "The remaining notes are on the crystal's structure and ground state.", "Without spin–orbit coupling, a narrow gap in r²SCAN+rVV10 of a compound of Sb, Te, Hg or Tl can be too wide as well as too narrow.", "With spin–orbit coupling a gap in r²SCAN+rVV10 is usually too narrow, so it needn't be nearer the real one than the gap without."], "caution": "Some of these results are doubtful; see the notes after them.", "values": {"infrared_active_lines": 10, "strongest_line_cm-1": 202, "its_intensity_km_per_mol": 353, "total_intensity_km_per_mol": 1074, "highest_polar_longitudinal_frequency_cm-1": 220, "lines": [{"frequency_cm-1": 33, "symmetry": "E (⊥ c)", "relative_intensity": 0, "raman_active": true, "kinetic_energy": "Au 46%, Te 35%, Zn 19%"}, {"frequency_cm-1": 46, "symmetry": "B2 (∥ c)", "relative_intensity": 0, "raman_active": true, "kinetic_energy": "Au 59%, Te 26%"}, {"frequency_cm-1": 65, "symmetry": "B1", "relative_intensity": null, "raman_active": true, "kinetic_energy": "Zn 57%, Te 43%"}, {"frequency_cm-1": 69, "symmetry": "E (⊥ c)", "relative_intensity": 2, "raman_active": true, "kinetic_energy": "Te 53%, Zn 22%, Ga 22%"}, {"frequency_cm-1": 119, "symmetry": "E (⊥ c)", "relative_intensity": 12, "raman_active": true, "kinetic_energy": "Te 49%, Au 28%, Zn 21%"}, {"frequency_cm-1": 129, "symmetry": "B2 (∥ c)", "relative_intensity": 10, "raman_active": true, "kinetic_energy": "Te 65%, Au 20%"}, {"frequency_cm-1": 131, "symmetry": "A2", "relative_intensity": null, "raman_active": false, "kinetic_energy": "Te 100%"}, {"frequency_cm-1": 140, "symmetry": "A1", "relative_intensity": null, "raman_active": true, "kinetic_energy": "Te 100%"}, {"frequency_cm-1": 147, "symmetry": "A1", "relative_intensity": null, "raman_active": true, "kinetic_energy": "Te 100%"}, {"frequency_cm-1": 174, "symmetry": "E (⊥ c)", "relative_intensity": 4, "raman_active": true, "kinetic_energy": "Zn 66%, Te 33%", "motion": "stretches Zn–Te"}, {"frequency_cm-1": 176, "symmetry": "B2 (∥ c)", "relative_intensity": 62, "raman_active": true, "kinetic_energy": "Zn 80%, Te 20%", "motion": "stretches Zn–Te"}, {"frequency_cm-1": 180, "symmetry": "B1", "relative_intensity": null, "raman_active": true, "kinetic_energy": "Te 57%, Zn 43%", "motion": "stretches Zn–Te"}, {"frequency_cm-1": 180, "symmetry": "E (⊥ c)", "relative_intensity": 84, "raman_active": true, "kinetic_energy": "Zn 58%, Te 42%", "motion": "stretches Zn–Te"}, {"frequency_cm-1": 202, "symmetry": "E (⊥ c)", "relative_intensity": 100, "raman_active": true, "kinetic_energy": "Ga 68%, Te 31%", "motion": "stretches Ga–Te"}, {"frequency_cm-1": 212, "symmetry": "B2 (∥ c)", "relative_intensity": 31, "raman_active": true, "kinetic_energy": "Ga 66%, Te 33%", "motion": "stretches Ga–Te"}]}, "structure": {"cell": {"a": 6.161, "c": 12.129}, "sites": [["Au", "2a", 0, 0, 0], ["Zn", "4d", 0, 0.5, 0.25], ["Ga", "2b", 0, 0, 0.5], ["Te", "8i", 0.2562, 0.2562, 0.1274]], "relaxed_in": "r²SCAN+rVV10", "starting_structure": "a guess, made by putting other elements into a known structure and scaling its cell"}, "ground_state": {"method": "r²SCAN+rVV10", "program": "dft", "energy_above_hull_meV_per_atom": 32, "magnetic_order": "none"}, "notes_on_the_results": {"notes": ["The second strongest line, at 180 cm⁻¹, is 84% as strong as the strongest, so a small error could make them change places.", "The Born charges, as means over directions and each element's atoms, are 1.35 for Au, 2.07 for Zn, 2.58 for Ga and −2.02 for Te. A line's dipole needn't follow from the mean Born charges, since their principal values run from −2.42 to −1.56 for Te."]}, "run_times": {"this_property": ["r²SCAN+rVV10 finite-difference Γ-point phonons with their ground state (8 atoms, 5×5×5 k-mesh): 56 s on 16 vCPUs (AMD EPYC).", "r²SCAN DFPT permittivity and Born charges with their ground state (8 atoms, 5×5×5 k-mesh, 7×7×7 k-mesh for the density and further k-points of its own for the field's response): 95 s on 16 vCPUs (AMD EPYC).", "Together these used 40 vCPU-minutes."]}}